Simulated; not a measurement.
{"property": "local vibrational modes of a defect", "host": "wurtzite GaN", "formula": "GaN", "defect": "Si on a site of Ga paired with a vacancy of Ga", "symbol": "Si_Ga–v_Ga", "charge": "-2", "space_group_of_the_host": "P6_3mc", "series": ["Local modes of Si on a site of Ga paired with another defect, in wurtzite GaN", "Local modes of Si_Ga–v_Ga in wurtzite GaN, by charge", "Local modes of Si_Ga–v_Ga(-2) across hosts"], "method": "Every value is calculated by DFT, and not measured, in the plane-wave PAW program VASP 6.6.1, and is in the meta-GGA r²SCAN unless it's under another method's name. The cell has 72 sites, on the lattice of r²SCAN in our DFT code, with one mean-value k-point, a cutoff of 500 eV and the PAW files Ga_d_GW, N_GW_new and Si. Its charge has a uniform background, and its forces no correction for that. Each run began with a rough one in PBEsol, from neutral atoms, whose mismatch in charge can set off a BRMIX warning there. The form and spin that it starts from were the lowest at this charge in HSE06, in a search of many sites, shapes and spins in our DFT code, on an earlier build, in which this charge is stable for some Fermi levels. That leaves out states whose carrier spreads into the host's bands. Such a search misses a lower form in about 4% of cases. r²SCAN relaxed that start, and moved the light atom (Si#1) by ±0.02 Å along three axes. The other force constants began as the perfect supercell's in r²SCAN, with guessed springs for new bonds. Those that a local mode needs were then calculated, by further moves along it, until at least 95% of it lay along calculated moves. That analysis is by our own code. To compare methods, the screened hybrid HSE06 and the GGAs PBEsol and RPBE were each set to relax the defect in that cell, and to move it there along the highest of those modes, up to three (only the highest of a degenerate set), allowing for a small change in their shape. All keep that one lattice. Each method's own would change its values. There is no dispersion term, spin–orbit coupling, temperature or zero-point expansion of the lattice.", "lab_check": "For modes of heavier atoms, r²SCAN passed a check against 45 measured lines in semiconductors, with none in an oxide. It found no mode for one. Its harmonic values of the rest were 2.0% off on average and 9% at worst, and its changes between defects in one host were 8% off, with the right sign in 269 of the 270 that were over 3%. HSE06 was about 2% off, and PBEsol and RPBE 3 to 4% too low. Over both H and heavier atoms, 45 isotope shifts were 4.6% off. Most of the measured lines were read in abstracts, reviews and tables, and no mode in a gap of the host's bands was among them.", "known_error": "In 95 defects in oxides, nitrides and other crystals with wide gaps, a cell of about twice this size changed local modes by 0.5% on average and 2.6% at most, but for one that relaxed otherwise. A 2×2×2 k-mesh changed those of about 120 defects by 0.2% on average and 3% at most. Harder PAW files at 950 eV changed 115 defects' modes by 0.5% on average and 7% at most. Moving every atom changed three defects' by at most 0.2%. A mode near a band's edge can count as local in one cell and not in another, and one can be missed if it's weakly localised, above all in a gap, or if it lies mostly on a displaced neighbour. Under 1,000 cm⁻¹ HSE06's values, which come from its forces, are now and then rough. ", "definitions": "A local mode here lies outside the perfect crystal's phonon bands (over 1% above their top, or in a gap and 2.5% clear of them), and has at least 30% of its kinetic energy on the light atoms and their neighbours. The defect's other atoms may have modes of their own, which are given apart, and only where they were calculated and lie over 2% above the bands. The point group is that of the atoms within about 3 Å of the defect, to 0.05 Å. Modes that it makes degenerate are given as one, at their mean, since the cell's shape and its k-points can split them, and can lower the point group too. Wavenumbers are harmonic unless they're called anharmonic, and are for each element's commonest isotope. Whether a mode shows in infrared absorption or Raman scattering isn't calculated. A light atom's force constants and own wavenumbers are with every other atom held, along its three principal axes, and aren't lines of a spectrum. Its quartiles are those of the wavenumbers among which its kinetic energy along that axis is shared once all atoms move. Inside the host's bands these are rough, since they rest mostly on the perfect crystal's force constants, and are no sharp lines. A small v is a vacancy.", "notes": ["The calculated moves show that the defect has a further mode above the host's bands. It has no value here, as it lies mostly on other atoms, or wasn't calculated in full."], "structure_in_r²SCAN": {"shape": "One Si lies on a 4-fold site of Ga, with 4 N at 1.69 to 1.80 Å. A 4-fold site of Ga is empty, 3.18 Å from the Si.", "point_group": "C1", "atoms_Å": {"Si#1": "0.000 0.000 0.000", "N#2": "-0.148 1.558 -0.632", "N#3": "1.464 -0.862 -0.567", "N#4": "0.018 -0.029 1.801", "N#5": "-1.444 -0.926 -0.557", "Ga#6": "0.054 1.809 -2.511", "N#7": "3.353 1.751 -0.682", "Ga#8": "-1.515 2.698 0.021"}, "largest_force_left_eV/Å": 0.008}, "electrons_in_r²SCAN": {"net_spin_μB": 0, "least_gap_within_one_spin_at_the_k_point_eV": 2.66, "energies_of_other_net_spins_above_it_unrelaxed_eV": {"2 μB": 2.77}}, "top_of_the_host's_phonon_bands_in_r²SCAN": "742 cm⁻¹, from the force constants of a perfect cell of 156 sites. Those lack the long-range field of the longest longitudinal optical waves, which may lie higher, or in a gap. Without that field a gap among the optical bands can also close, and a mode in it then isn't listed.", "local_modes": [{"r²SCAN_wavenumber_cm⁻¹": 946, "degeneracy": 1, "lies": "27% above the host's phonon bands", "motion": "It mainly stretches N#2–Si#1.", "shares_of_its_kinetic_energy": {"N#2": 0.72, "Si#1": 0.24}, "moves_for_a_longest_of_1": {"Si#1": "0.05 -0.37 0.16", "N#2": "-0.19 0.90 -0.39"}, "changes_of_bonds_with_those_moves": {"Si#1–N#2": 1.4, "Si#1–N#3": -0.17, "Si#1–N#4": -0.15}, "direction_of_Si#1's_move": "68° from the c axis", "isotopes_in_r²SCAN": [{"change": "³⁰Si in place of ²⁸Si at Si#1", "wavenumber_cm⁻¹": 938, "shift_cm⁻¹": -7.5}, {"change": "¹⁵N in place of ¹⁴N at N#2", "wavenumber_cm⁻¹": 923, "shift_cm⁻¹": -22.8}], "by_method_cm⁻¹": {"r²SCAN": 946, "HSE06": 953, "PBEsol": 925, "RPBE": 933}, "methods'_range_as_%_of_their_mean": 2.9}, {"r²SCAN_wavenumber_cm⁻¹": 764, "degeneracy": 1, "lies": "3% above the host's phonon bands, but so near them that the longest longitudinal optical waves, which the cell lacks, may reach it", "motion": "It's mostly a motion of other atoms, with under a tenth of its kinetic energy on Si#1.", "shares_of_its_kinetic_energy": {"N#3": 0.4, "N#4": 0.16, "N#5": 0.12, "Si#1": 0.08, "N#2": 0.03}, "moves_for_a_longest_of_1": {"Si#1": "-0.16 0.26 -0.08", "N#2": "-0.13 0.25 0.00", "N#3": "0.77 -0.59 -0.24", "N#4": "0.05 -0.08 0.63", "N#5": "-0.38 -0.40 -0.07", "N#7": "0.03 -0.05 0.04", "Ga#8": "0.04 -0.04 -0.02"}, "changes_of_bonds_with_those_moves": {"Si#1–N#3": 1.22, "Si#1–N#4": 0.72, "Si#1–N#5": 0.51}, "isotopes_in_r²SCAN": [{"change": "³⁰Si in place of ²⁸Si at Si#1", "wavenumber_cm⁻¹": 762, "shift_cm⁻¹": -2.1}, {"change": "¹⁵N in place of ¹⁴N at N#3", "wavenumber_cm⁻¹": 757, "shift_cm⁻¹": -7.1}], "by_method_cm⁻¹": {"r²SCAN": 764, "HSE06": 770, "PBEsol": 741, "RPBE": 754}, "methods'_range_as_%_of_their_mean": 3.9}, {"r²SCAN_wavenumber_cm⁻¹": 752, "degeneracy": 1, "lies": "1% above the host's phonon bands, but so near them that the longest longitudinal optical waves, which the cell lacks, may reach it", "motion": "It mainly stretches N#5–Si#1.", "shares_of_its_kinetic_energy": {"N#5": 0.34, "Si#1": 0.13, "N#3": 0.08, "N#7": 0.06}, "moves_for_a_longest_of_1": {"Si#1": "0.43 0.12 0.01", "N#2": "0.03 0.02 -0.08", "N#3": "-0.40 0.25 0.15", "N#4": "-0.09 -0.08 0.09", "N#5": "-0.70 -0.69 -0.18", "N#7": "-0.23 -0.35 -0.06"}, "changes_of_bonds_with_those_moves": {"Si#1–N#3": -0.79, "Si#1–N#5": 1.38}, "isotopes_in_r²SCAN": [{"change": "³⁰Si in place of ²⁸Si at Si#1", "no_value": "It then mixes with other modes, or no longer counts as local."}, {"change": "¹⁵N in place of ¹⁴N at N#5", "no_value": "It then mixes with other modes, or no longer counts as local."}], "by_method_cm⁻¹": {"r²SCAN": 752, "HSE06": 762, "PBEsol": 736, "RPBE": 743}, "methods'_range_as_%_of_their_mean": 3.5}, {"r²SCAN_wavenumber_cm⁻¹": 450, "degeneracy": 1, "lies": "in the gap between the host's phonon bands, from 342 to 538 cm⁻¹", "shares_of_its_kinetic_energy": {"N#2": 0.33, "Si#1": 0.22, "N#4": 0.1, "N#3": 0.08, "Ga#6": 0.08, "Ga#8": 0.08}, "moves_for_a_longest_of_1": {"Si#1": "-0.07 -0.56 0.12", "N#2": "0.81 -0.05 0.58", "N#3": "-0.07 -0.47 0.00", "N#4": "-0.05 -0.53 0.14", "N#5": "-0.17 -0.13 -0.08", "Ga#6": "-0.01 0.04 -0.21", "N#7": "-0.10 0.04 0.04", "Ga#8": "-0.17 0.13 0.03"}, "changes_of_bonds_with_those_moves": {"Si#1–N#2": 0.23}, "direction_of_Si#1's_move": "78° from the c axis", "isotopes_in_r²SCAN": [{"change": "³⁰Si in place of ²⁸Si at Si#1", "wavenumber_cm⁻¹": 447, "shift_cm⁻¹": -3.4}, {"change": "¹⁵N in place of ¹⁴N at N#2", "wavenumber_cm⁻¹": 445, "shift_cm⁻¹": -5.0}]}, {"r²SCAN_wavenumber_cm⁻¹": 408, "degeneracy": 1, "lies": "in the gap between the host's phonon bands, from 342 to 538 cm⁻¹", "shares_of_its_kinetic_energy": {"Si#1": 0.41, "N#3": 0.11, "N#5": 0.11, "N#2": 0.08, "N#4": 0.05}, "moves_for_a_longest_of_1": {"Si#1": "0.90 -0.22 0.37", "N#2": "-0.38 -0.49 -0.09", "N#3": "0.73 -0.04 0.15", "N#4": "0.41 -0.04 0.27", "N#5": "0.65 -0.17 0.27", "Ga#6": "0.01 0.05 -0.07", "N#7": "-0.05 0.01 0.02", "Ga#8": "-0.05 0.11 0.03"}, "changes_of_bonds_with_those_moves": {"Si#1–N#3": -0.16, "Si#1–N#4": -0.11, "Si#1–N#5": 0.21}, "direction_of_Si#1's_move": "68° from the c axis", "isotopes_in_r²SCAN": [{"change": "³⁰Si in place of ²⁸Si at Si#1", "wavenumber_cm⁻¹": 402, "shift_cm⁻¹": -5.8}]}, {"r²SCAN_wavenumber_cm⁻¹": 402, "degeneracy": 1, "lies": "in the gap between the host's phonon bands, from 342 to 538 cm⁻¹", "shares_of_its_kinetic_energy": {"Si#1": 0.44, "N#4": 0.13, "N#3": 0.09, "N#5": 0.05, "Ga#6": 0.03}, "moves_for_a_longest_of_1": {"Si#1": "0.35 -0.19 -0.92", "N#2": "0.15 0.08 -0.17", "N#3": "0.35 -0.14 -0.52", "N#4": "0.16 -0.23 -0.71", "N#5": "0.14 -0.09 -0.46", "Ga#6": "-0.01 -0.08 0.13", "N#7": "-0.04 0.00 0.05", "Ga#8": "-0.06 0.06 0.01"}, "changes_of_bonds_with_those_moves": {"Si#1–N#3": -0.15, "Si#1–N#4": 0.21}, "direction_of_Si#1's_move": "23° from the c axis", "isotopes_in_r²SCAN": [{"change": "³⁰Si in place of ²⁸Si at Si#1", "wavenumber_cm⁻¹": 396, "shift_cm⁻¹": -6.2}]}], "light_atoms_in_r²SCAN": [{"atom": "Si#1", "neighbours_Å": {"N#2": 1.688, "N#3": 1.791, "N#4": 1.801, "N#5": 1.803}, "principal_axes": [{"axis": "0.20 -0.90 0.38", "force_constant_eV/Å²": 39.5, "own_wavenumber_cm⁻¹": 619, "quartiles_cm⁻¹": [410, 450, 760]}, {"axis": "-0.65 0.17 0.74", "force_constant_eV/Å²": 27.8, "own_wavenumber_cm⁻¹": 520, "quartiles_cm⁻¹": [400, 400, 650]}, {"axis": "0.73 0.40 0.55", "force_constant_eV/Å²": 25.4, "own_wavenumber_cm⁻¹": 497, "quartiles_cm⁻¹": [330, 410, 600]}]}], "bonds_by_method_Å": {"Si#1–N#2": {"r²SCAN": 1.688, "HSE06": 1.688, "PBEsol": 1.697, "RPBE": 1.694}}, "host_crystal": {"primitive_cell_Å": ["3.1839 0.0000 0.0000", "-1.5920 2.7574 0.0000", "0.0000 0.0000 5.1846"], "supercell_matrices": {"72 sites": [[-2, 1, 1], [2, -1, 1], [3, 3, 1]]}}, "run_times": ["r²SCAN relaxation, force constants and local modes, in VASP, in the small cell (71 atoms): 8,988 s on 16 vCPUs (AMD EPYC).", "HSE06 relaxation and displacements, in VASP, in the small cell (71 atoms): 3,328 s on 32 vCPUs (AMD EPYC).", "PBEsol relaxation and displacements, in VASP, in the small cell (71 atoms): 427 s on 16 vCPUs (AMD EPYC).", "RPBE relaxation and displacements, in VASP, in the small cell (71 atoms): 690 s on 16 vCPUs (AMD EPYC).", "r²SCAN single point at another spin, in VASP, in the small cell (71 atoms): 280 s on 16 vCPUs (Intel Xeon)."]}